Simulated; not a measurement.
{"film": "amorphous Ga–Zn oxide (Ga:Zn = 2:1)", "defect": "an oxygen vacancy", "series": "Oxygen vacancies in amorphous Ga–Zn oxide (Ga:Zn = 2:1), from site to site", "method": "Plane-wave PAW DFT in our DFT code, at the one k-point (¼, ¼, ¼) and at the film's own fixed lattice. r²SCAN found the structures, with the middle of a smooth cutoff at 330 eV in the searches and then at 540 eV. HSE06, DD-PBE0 and HISS are single points at those structures, at 510 eV. DD-PBE0 has 1/ε∞ = 0.313 of exact exchange, by the film's calculated ε∞, and HISS is a double range-separated hybrid. An even number of electrons was relaxed without spin, and then tested for a lower magnetic state in r²SCAN, but in the hybrids only at saddles with a narrow gap. \"HSE06, relaxed\" is no single point, but has each structure converged again in HSE06. At each charge DFT relaxed starting structures about the site, and for a full shell that stayed there a learned potential proposed more. The lowest form at the site was taken, which needn't be the lowest in the cell. Where hops were searched, it then settled, step by step, into any lower minimum that it reaches with its electrons kept, either over less than 0.2 eV or, if that minimum is no hop away, by a way no higher than its lowest hop. Values are for the settled form unless they say otherwise. A vacancy lies at that O site of the perfect film which is left over when all O are matched to those by the least movement, so it can move while trapped electrons stay on some of the same metals. An ionised one often settles at another site, and its main level then includes that move. Annealing, which wasn't done, would let an ionised one find lower sites and the glass close up further about it, and so raise its levels. A hop moves an O or H by over 1.5 Å to another site, or changes what an H is bonded to. It keeps any trapped electrons at every minimum and saddle on its way, and in r²SCAN has a barrier back of at least 0.15 eV. Its barrier is r²SCAN's highest saddle over the start, with no zero-point energy or correction for images. Where it has several, those within 0.1 eV of that one were tested too, and some lower ones, as where its prefactor is large. Its rate adds the waiting time over any of them that lengthens the wait by a quarter or more in some method. An untested one may still be the slowest. A rate is along that one way, and counts no time in any minimum but the start. A hop's end may fall further. A single hop may be undone, so these aren't the activation energies of diffusion. Climbing-image nudged elastic bands (NEBs) ran towards the likeliest neighbouring minima. A saddle was sought at each hump, and any that converged was relaxed down both sides, until saddles, or NEBs with no hump, joined the two ends, or a few rounds had run. The lowest hops found are given, with each sort of end in turn. Rates are from harmonic transition-state theory with quantum modes and no thermal expansion, times Skodje and Truhlar's tunnelling factor for a parabolic barrier. A prefactor is one saddle's rate divided by exp(−barrier/kT), so it includes the zero-point energy, which the barrier leaves out. Every method's rate has r²SCAN's prefactor, in which any other mode within 15 cm⁻¹ of zero counts as 15. The modes are the whole cell's, at the lower cutoff. Structures and charges are r²SCAN's. In, Ga and Zn count as bonded to O within 2.65, 2.35 and 2.5 Å, and to H within 2.45, 2.2 and 2.25. A bond to O is broken or made if it passes that by 0.15 Å on both sides. Coordinates are in Å from the O, the vacant site, the H or the middle of two H.", "film's_making": "The film is modelled by 8 cubic, periodic and stoichiometric cells of 168 atoms, with no surface and no hydrogen of their own. A learned potential cooled each from a melt, at 10 K/ps from 1,900 to 700 K, at no pressure. r²SCAN relaxed the cells to zero pressure, though a cube keeps a shear stress of about 1 GPa, and aged them: it put a vacancy (neutral, and +2) or a proton at each O, or a hydride beside each metal atom, relaxed, undid that and relaxed again, and kept any form that was over 0.04 eV lower with no O–O or metal–metal bond. A wider search can still find lower ones. A sputtered or ALD film isn't made so, and its structure may differ.", "known_errors": "At 34 sites r²SCAN's search was repeated with twice the effort and another seed. Of their 50 lowest barriers, 37 stayed within 0.05 eV. The rest moved by a median of 24%, and three several-fold, mostly as the defect began in another form. At the full cutoff and with opposite finite differences, 12 hops' r²SCAN prefactors moved by 0.08 of a decade (root mean square; 20%), but the harmonic approximation itself wasn't tested. Converged again in cells eight times as large, in r²SCAN at the lower cutoff, 61 barriers moved by 0.10 eV (root mean square; 12% of their mean), and most where the defect rearranges the film widely. Nine more had saddles whose filled level lay over r²SCAN's conduction edge or within 0.3 eV of it, and at least four of those ionised. Even with their electrons kept at the defect, the nine fell by 25% on average (17% in HSE06 at those structures), and two by over 75%. At the same structures, 31 r²SCAN barriers differed in VASP by 0.05 eV (root mean square; 6%). Against the RPA at the same structures, 36 barriers of defects with H were on average 12% lower in r²SCAN, and 7 to 8% in HSE06 and DD-PBE0, while HISS's scattered by 12%. For 24 of bare vacancies, the root mean square difference was 5% in HSE06 and DD-PBE0, 10% in r²SCAN and 14% in HISS. ", "lab_check": "We found no measured barrier or rate that is known to be this defect's, so these values are unchecked. Models of films' anneals and transistors' drift that were built on like calculations have missed their tests against measurements.", "cell": {"atoms": "Ga48 Zn24 O96", "side_Å": 12.83, "film's_density_g/cm³": 5.08}, "site": "cell 1, site 127 (Ga2Zn), an O that was chosen at random, apart from its cell's others", "charges": [{"charge": "+2", "start": {"vacant_O_site_in_the_perfect_film": {"its_metals_(and_how_many_O_each_has)": "Ga at 1.81 Å (4 O), Ga at 1.88 Å (4 O), Zn at 1.99 Å (4 O)", "Bader_charge_e": -1.31, "electron's_potential_energy_over_the_mean_at_O_eV": 0.13}}, "search": "13 relaxations at neighbouring places, 29 NEBs and 38 saddles", "hops": [{"hop": "the vacancy moves", "saddles_on_the_way": 1, "film's_change": {"furthest_move": "O by 1.58 Å", "move_over_0.5_Å": "5 O and 1 Zn", "bonds_broken": "1 Ga–O and 2 Zn–O", "bonds_made": "1 Ga–O and 1 Zn–O"}, "saddle": {"its_unstable_mode_moves_most": "O", "moving_O's_metals": "Ga at 1.79 Å (4 O), Ga at 1.81 Å (4 O)", "atoms_within_3.5_Å_of_the_moving_O_xyz": "O 0.00 0.00 0.00; Ga -0.76 -1.30 0.97; Ga 1.70 0.51 -0.37; O 0.96 1.94 -1.40; Zn -0.62 0.89 -2.35; O -2.53 -1.13 0.34; O -0.46 -0.82 2.70; O 2.47 -0.82 -1.30; O -2.25 0.00 -1.94; O 0.12 2.47 1.82; Ga -0.24 1.00 2.91; Zn 0.24 3.10 0.01; Ga -3.02 0.75 -0.34; Zn 1.37 -2.36 -1.56; O -0.38 -3.07 0.57; O 2.78 1.32 0.89; Ga -2.44 -1.82 -1.49; O -0.84 -2.73 -2.02", "imaginary_wavenumber_cm⁻¹": 46}, "end": {"metals_about_the_emptied_site": "Ga2Zn"}, "end_over_the_start_eV": {"r²SCAN": -0.05, "HSE06": -0.03, "DD-PBE0": -0.04, "HISS": -0.09, "HSE06, relaxed": -0.03}, "barrier_eV": {"r²SCAN": 0.22, "HSE06": 0.23, "DD-PBE0": 0.24, "HISS": 0.23, "HSE06, relaxed": 0.24}, "barrier's_range_across_methods": {"eV": 0.01, "percent_of_their_mean": 6}, "repeats": [{"method": "Exact exchange with RPA correlation in our DFT code, on r²SCAN's orbitals, with a screening cutoff of 200 eV and at the same k-point and structures. The program warns of so coarse a mesh, but in one InGaZnO₄ cell a 2×2×2 one moved a level and two barriers by under 0.01 eV (about 1% of a barrier).", "barrier_eV": 0.22}], "zero-point_change_eV": -0.01, "rates": {"100 °C": {"prefactor_THz": 9.4, "log10_of_the_rate_per_second": {"r²SCAN": 10.0, "HSE06": 9.8, "DD-PBE0": 9.8, "HISS": 9.8, "HSE06, relaxed": 9.8}, "range_in_decades": 0.2}, "250 °C": {"prefactor_THz": 9.5, "log10_of_the_rate_per_second": {"r²SCAN": 10.8, "HSE06": 10.7, "DD-PBE0": 10.7, "HISS": 10.7, "HSE06, relaxed": 10.7}, "range_in_decades": 0.1}, "400 °C": {"prefactor_THz": 9.5, "log10_of_the_rate_per_second": {"r²SCAN": 11.3, "HSE06": 11.2, "DD-PBE0": 11.2, "HISS": 11.2, "HSE06, relaxed": 11.2}, "range_in_decades": 0.1}}}, {"hop": "the vacancy moves", "saddles_on_the_way": 3, "at_the_highest": "a rearrangement on the way", "film's_change": {"furthest_move": "O by 2.33 Å", "move_over_0.5_Å": "7 O, 2 Ga and 1 Zn", "bonds_broken": "6 Ga–O and 2 Zn–O", "bonds_made": "5 Ga–O and 2 Zn–O"}, "saddle": {"its_unstable_mode_moves_most": "O", "moving_O's_metals": "Ga at 1.81 Å (4 O), Zn at 1.94 Å (4 O), Ga at 2.15 Å (5 O)", "atoms_within_3.5_Å_of_the_moving_O_xyz": "O 0.00 0.00 0.00; Ga -1.38 0.94 0.69; Zn 0.89 -0.63 -1.60; Ga 0.08 -1.84 1.11; O 1.63 -2.14 -0.56; O 1.58 -1.15 1.97; Ga 1.55 2.20 -0.72; O -1.60 -2.27 0.50; O -0.93 1.08 2.47; O 2.18 0.84 -1.65; O -3.03 0.39 0.03; O -1.70 -1.14 -2.30; O -1.55 2.75 0.26; Ga 2.82 -1.41 0.66; Ga -2.92 0.17 -1.82", "imaginary_wavenumber_cm⁻¹": 120}, "end": {"metals_about_the_emptied_site": "Ga2Zn"}, "end_over_the_start_eV": {"r²SCAN": -0.17, "HSE06": -0.12, "DD-PBE0": -0.1, "HISS": -0.1, "HSE06, relaxed": -0.12}, "barrier_eV": {"r²SCAN": 1.13, "HSE06": 1.23, "DD-PBE0": 1.28, "HISS": 1.33, "HSE06, relaxed": 1.24}, "barrier's_range_across_methods": {"eV": 0.2, "percent_of_their_mean": 16}, "zero-point_change_eV": -0.02, "other_saddles_that_slow_it": [{"over_r²SCAN's_highest_eV": {"r²SCAN": 0.0, "HSE06": 0.0, "DD-PBE0": 0.04, "HISS": 0.13}, "imaginary_wavenumber_cm⁻¹": 94, "zero-point_change_eV": -0.07, "prefactor_THz": {"100 °C": 200.0, "250 °C": 160.0, "400 °C": 140.0}}, {"over_r²SCAN's_highest_eV": {"r²SCAN": -0.08, "HSE06": -0.1, "DD-PBE0": -0.06, "HISS": 0.04}, "imaginary_wavenumber_cm⁻¹": 69, "zero-point_change_eV": -0.06, "prefactor_THz": {"100 °C": 43.0, "250 °C": 34.0, "400 °C": 31.0}}], "rates": {"100 °C": {"prefactor_THz": 10.0, "log10_of_the_rate_per_second": {"r²SCAN": -2.3, "HSE06": -3.7, "DD-PBE0": -4.4, "HISS": -5.7, "HSE06, relaxed": -3.7}, "range_in_decades": 3.4}, "250 °C": {"prefactor_THz": 9.3, "log10_of_the_rate_per_second": {"r²SCAN": 2.0, "HSE06": 1.0, "DD-PBE0": 0.6, "HISS": -0.3, "HSE06, relaxed": 1.0}, "range_in_decades": 2.3}, "400 °C": {"prefactor_THz": 9.0, "log10_of_the_rate_per_second": {"r²SCAN": 4.4, "HSE06": 3.7, "DD-PBE0": 3.3, "HISS": 2.6, "HSE06, relaxed": 3.6}, "range_in_decades": 1.8}}, "notes": ["Its rates count the other saddles given too, while the barrier and the prefactor beside them are those of r²SCAN's highest alone. A height over it is from single points at both saddles, as the search left them, with spin tested only at a narrow gap. Relaxed HSE06 takes HSE06's."]}, {"hop": "the vacancy moves", "saddles_on_the_way": 3, "at_the_highest": "a rearrangement on the way", "film's_change": {"furthest_move": "O by 1.73 Å", "move_over_0.5_Å": "3 O, 2 Zn and 1 Ga", "bonds_broken": "2 Ga–O and 4 Zn–O", "bonds_made": "2 Ga–O and 2 Zn–O"}, "saddle": {"its_unstable_mode_moves_most": "O", "moving_O's_metals": "Ga at 1.74 Å (4 O), Zn at 1.86 Å (4 O)", "atoms_within_3.5_Å_of_the_moving_O_xyz": "O 0.00 0.00 0.00; Ga 0.37 1.70 0.00; Zn -0.60 -1.49 -0.95; Ga 1.43 -2.08 1.31; O 0.56 -2.78 -0.13; Zn 2.81 -0.08 -0.52; Ga -2.49 -0.19 1.49; O 0.19 -1.57 2.56; O -0.84 2.79 -0.91; O 2.69 -0.72 1.27; O 2.41 1.82 -0.51; O -2.10 -1.98 1.04; O 0.93 2.51 1.55; O -2.58 1.75 1.18; O -0.34 -1.82 -2.87", "imaginary_wavenumber_cm⁻¹": 163}, "end": {"metals_about_the_emptied_site": "GaZn2"}, "end_over_the_start_eV": {"r²SCAN": 0.31, "HSE06": 0.39, "DD-PBE0": 0.45, "HISS": 0.55, "HSE06, relaxed": 0.38}, "barrier_eV": {"r²SCAN": 1.48, "HSE06": 1.62, "DD-PBE0": 1.73, "HISS": 1.9, "HSE06, relaxed": 1.62}, "barrier's_range_across_methods": {"eV": 0.43, "percent_of_their_mean": 26}, "zero-point_change_eV": -0.09, "rates": {"100 °C": {"prefactor_THz": 530.0, "log10_of_the_rate_per_second": {"r²SCAN": -5.2, "HSE06": -7.2, "DD-PBE0": -8.6, "HISS": -11.0, "HSE06, relaxed": -7.2}, "range_in_decades": 5.8}, "250 °C": {"prefactor_THz": 380.0, "log10_of_the_rate_per_second": {"r²SCAN": 0.4, "HSE06": -1.1, "DD-PBE0": -2.0, "HISS": -3.8, "HSE06, relaxed": -1.1}, "range_in_decades": 4.1}, "400 °C": {"prefactor_THz": 320.0, "log10_of_the_rate_per_second": {"r²SCAN": 3.5, "HSE06": 2.3, "DD-PBE0": 1.6, "HISS": 0.3, "HSE06, relaxed": 2.4}, "range_in_decades": 3.2}}}]}, {"charge": "0", "start": {"vacant_O_site_in_the_perfect_film": {"its_metals_(and_how_many_O_each_has)": "Ga at 1.81 Å (4 O), Ga at 1.88 Å (4 O), Zn at 1.99 Å (4 O)", "Bader_charge_e": -1.31, "electron's_potential_energy_over_the_mean_at_O_eV": 0.13}, "trapped_electrons": {"of_the_highest_filled_level": "Ga with 3 O has 20% (and gains 0.67 e), Ga with 3 O has 17% (and gains 0.53 e)", "closest_of_those_metals": "Ga–Ga at 2.52 Å, against 3.23 in the perfect film"}}, "search": "14 relaxations at neighbouring places, 35 NEBs and 44 saddles", "ionising": "It can give electrons to the conduction band. In r²SCAN the lowest such way found has its top 1.00 eV over the start. That is only an upper bound, and has no rate, since the band lies well over its true edge at this k-point. That way is lower than any hop that was found at this charge, so in r²SCAN it would probably ionise first.", "hops": [{"hop": "the vacancy moves", "saddles_on_the_way": 2, "at_the_highest": "a rearrangement on the way", "film's_change": {"furthest_move": "O by 3.39 Å", "move_over_0.5_Å": "1 O and 1 Ga", "bonds_broken": "2 Ga–O and 1 Zn–O", "bonds_made": "2 Ga–O and 1 Zn–O"}, "saddle": {"its_unstable_mode_moves_most": "O", "moving_O's_metals": "Ga at 1.94 Å (4 O), Zn at 2.03 Å (5 O), Zn at 2.05 Å (4 O), Ga at 2.06 Å (4 O)", "atoms_within_3.5_Å_of_the_moving_O_xyz": "O 0.00 0.00 0.00; Ga -0.60 0.34 1.82; Zn -0.34 1.71 -1.04; Zn 1.58 -1.26 -0.34; Ga -1.90 -0.60 -0.50; Ga 2.02 1.33 0.95; O -1.14 2.06 1.20; O -2.25 -0.45 1.34; O -1.12 -2.22 -1.03; O 2.88 0.17 -0.16; O 1.25 2.71 -0.10; O 0.91 1.81 -2.55; O 1.56 -1.92 -2.18", "imaginary_wavenumber_cm⁻¹": 277}, "end": {"trapped_electrons": {"of_the_highest_filled_level": "Ga with 3 O has 25% (and gains 0.80 e), Zn with 3 O has 20% (and gains 0.38 e)", "closest_of_those_metals": "Ga–Zn at 2.43 Å, against 3.26 in the perfect film"}, "metals_about_the_emptied_site": "Ga2Zn"}, "end_over_the_start_eV": {"r²SCAN": -0.8, "HSE06": -0.85, "DD-PBE0": -0.88, "HISS": -0.93, "HSE06, relaxed": -0.84}, "barrier_eV": {"r²SCAN": 1.43, "HSE06": 1.57, "DD-PBE0": 1.67, "HISS": 1.85, "HSE06, relaxed": 1.58}, "barrier's_range_across_methods": {"eV": 0.42, "percent_of_their_mean": 26}, "zero-point_change_eV": -0.06, "rates": {"100 °C": {"prefactor_THz": 100.0, "log10_of_the_rate_per_second": {"r²SCAN": -5.3, "HSE06": -7.2, "DD-PBE0": -8.6, "HISS": -11.0, "HSE06, relaxed": -7.3}, "range_in_decades": 5.7}, "250 °C": {"prefactor_THz": 84.0, "log10_of_the_rate_per_second": {"r²SCAN": 0.1, "HSE06": -1.2, "DD-PBE0": -2.2, "HISS": -3.9, "HSE06, relaxed": -1.3}, "range_in_decades": 4.0}, "400 °C": {"prefactor_THz": 76.0, "log10_of_the_rate_per_second": {"r²SCAN": 3.2, "HSE06": 2.1, "DD-PBE0": 1.3, "HISS": 0.0, "HSE06, relaxed": 2.1}, "range_in_decades": 3.1}}, "notes": ["At the saddle, in r²SCAN, HSE06, DD-PBE0, HISS and relaxed HSE06, two electrons are unpaired, though the structure was found without spin."]}], "notes": ["Its first way out only rearranged the O about it, while its electrons stayed on the same two metals. The search went on past such minima, and counted them as its own site."]}], "note_on_the_runs": "A run of rough relaxations has up to four, with the time of all and the steps of the longest.", "run_times": ["rough r²SCAN relaxations of a search, in our DFT code, 8 runs (167 atoms): 433 to 1,719 s each on 4 vCPUs (AMD EPYC, Intel Xeon).", "rough r²SCAN bands, with their saddles and descents, in our DFT code, 49 runs (167 atoms): 157 to 6,412 s each on 4 vCPUs (AMD EPYC, Intel Xeon).", "r²SCAN saddle search and single point, in our DFT code, 5 runs (167 atoms): 315 to 828 s each on 8 vCPUs (Intel Xeon).", "single points in HSE06, DD-PBE0, HISS, with the search for lower states, in our DFT code, 4 runs (167 atoms): 36 to 105 s each on one H100.", "HSE06 saddle search and single point, in our DFT code, 3 runs (167 atoms): 893 to 1,161 s each on 16 vCPUs (AMD EPYC 9R45, Intel Xeon 6975P-C).", "r²SCAN relaxation and single point, in our DFT code, 4 runs (167 atoms): 211 to 503 s each on 8 vCPUs (AMD EPYC 9755, Intel Xeon).", "single points in HSE06, DD-PBE0, HISS, with the search for lower states, in our DFT code, 4 runs (167 atoms): 722 to 1,230 s each on 16 vCPUs (AMD EPYC 9R45, Intel Xeon 6975P-C).", "HSE06 relaxation and single point, in our DFT code, 2 runs (167 atoms): 637 to 847 s each on 16 vCPUs (Intel Xeon 6975P-C, Intel Xeon Platinum 8488C).", "the whole cell's rough r²SCAN force constants, by finite differences, in our DFT code, 8 runs (167 atoms): 155 to 201 s each on one H100.", "HSE06 relaxation and single point, in our DFT code, 2 runs (167 atoms): 20 to 21 s each on one H100.", "single point with r²SCAN, then the RPA, in our DFT code, 2 runs (167 atoms): 88 to 93 s each on one H100.", "rough r²SCAN bands, with their saddles and descents, in our DFT code, 15 runs (167 atoms): 152 to 2,597 s each on 8 vCPUs (AMD EPYC, Intel Xeon).", "HSE06 saddle search and single point, in our DFT code (167 atoms): 57 s on one H100.", "single points in r²SCAN, HSE06, DD-PBE0, HISS, with the search for lower states, in our DFT code, 3 runs (167 atoms): 38 to 43 s each on one H100."]}